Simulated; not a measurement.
{"formula": "Ba3WO6", "space_group": "P1", "property": "elastic stiffness", "method": {"name": "r²SCAN, from the stresses under strains of about 1% with the atoms relaxed, at 0 K", "program": "dft", "known_error": "In our tests of r²SCAN on semiconductors and insulators without moments, the bulk modulus was typically 6% from the measured one (167 crystals), and the shear modulus 4%, mostly too high (57)."}, "notes": ["The constants are the independent ones, in Voigt's notation, with x along a and y in the plane of a and b.", "The first three moduli are a polycrystal's, as Hill's means of Reuss's and Voigt's bounds, and they give the sound speeds and the Debye temperature. The hydrostatic bulk modulus is a single crystal's, in the limit of zero pressure. The minimum conductivity is Cahill's estimate of what vibrations alone would carry in the same solid fully disordered, at high temperature, and isn't the crystal's.", "An elastically stable crystal can still have unstable vibrations.", "The values leave out spin–orbit coupling.", "The remaining notes are on the crystal's structure and ground state.", "In a wide-gap oxide of Ti, V, Nb, Ta, Mo or W, the gap in r²SCAN is typically 0 to 15% below the measured edge of absorption, by our tests."], "caution": "The crystal's structure or ground state is in some doubt; see the notes after the results.", "structure": {"cell": {"a": 10.686, "b": 10.559, "c": 10.661, "alpha": 79.94, "beta": 69.73, "gamma": 59.86}, "sites": [["Ba", "1a", 0, 0, 0], ["Ba", "1a", 0.0296, 0.0684, 0.6357], ["Ba", "1a", 0.1029, 0.3801, 0.3822], ["Ba", "1a", 0.0813, 0.7539, 0.5051], ["Ba", "1a", 0.2264, 0.661, 0.128], ["Ba", "1a", 0.2945, 0.2994, -0.0055], ["Ba", "1a", 0.3084, 0.0483, 0.81], ["Ba", "1a", 0.3664, 0.3555, 0.596], ["Ba", "1a", 0.3958, 0.0194, 0.4504], ["Ba", "1a", 0.4894, 0.6767, 0.337], ["Ba", "1a", 0.569, 0.7329, 0.9551], ["Ba", "1a", 0.6076, 0.0177, 0.1069], ["Ba", "1a", 0.6655, 0.3452, 0.8948], ["Ba", "1a", 0.7067, 0.3701, 0.5442], ["Ba", "1a", 0.7159, 0.71, 0.5921], ["Ba", "1a", 0.7731, 0.0389, 0.3665], ["Ba", "1a", 0.871, 0.3724, 0.1366], ["Ba", "1a", 0.9872, 0.6691, 0.8829], ["W", "1a", 0.0089, 0.3805, 0.7384], ["W", "1a", 0.177, 0.0303, 0.2446], ["W", "1a", 0.3447, 0.692, 0.7531], ["W", "1a", 0.5187, 0.3618, 0.2389], ["W", "1a", 0.6753, 0.0374, 0.7421], ["W", "1a", 0.8516, 0.6849, 0.2399], ["O", "1a", 0.033, 0.5156, 0.1476], ["O", "1a", 0.0581, 0.5204, 0.6236], ["O", "1a", 0.065, 0.9298, 0.2498], ["O", "1a", 0.1389, 0.1226, 0.0801], ["O", "1a", 0.1363, 0.8147, 0.7505], ["O", "1a", 0.1478, 0.359, 0.8271], ["O", "1a", 0.1919, 0.2226, 0.6127], ["O", "1a", 0.2158, 0.9288, 0.4145], ["O", "1a", 0.2963, 0.1258, 0.2348], ["O", "1a", 0.2848, 0.565, 0.8766], ["O", "1a", 0.2985, 0.8046, 0.9088], ["O", "1a", 0.3332, 0.518, 0.34], ["O", "1a", 0.3624, 0.8604, 0.1622], ["O", "1a", 0.3938, 0.5908, 0.5966], ["O", "1a", 0.4011, 0.8369, 0.6435], ["O", "1a", 0.4351, 0.3504, 0.1133], ["O", "1a", 0.4799, 0.2185, 0.3518], ["O", "1a", 0.5251, 0.0176, 0.9004], ["O", "1a", 0.5544, 0.5818, 0.7536], ["O", "1a", 0.5665, 0.5065, 0.1211], ["O", "1a", 0.5676, 0.0328, 0.6286], ["O", "1a", 0.6294, 0.3649, 0.3471], ["O", "1a", 0.553, 0.2485, 0.7533], ["O", "1a", 0.6745, 0.8529, 0.3381], ["O", "1a", 0.7185, 0.2029, 0.1367], ["O", "1a", 0.7408, 0.693, 0.1264], ["O", "1a", 0.7979, 0.8282, 0.7284], ["O", "1a", 0.7842, 0.5577, 0.3631], ["O", "1a", 0.7775, 0.0487, 0.8555], ["O", "1a", 0.8417, 0.5115, 0.8651], ["O", "1a", 0.8212, 1.0582, 0.5821], ["O", "1a", 0.8975, 0.3856, 0.6283], ["O", "1a", 0.9126, 0.8127, 0.1137], ["O", "1a", 0.9561, 0.6863, 0.3565], ["O", "1a", 1.001, 0.194, 0.3489], ["O", "1a", 0.9832, 0.2189, 0.8408]], "relaxed_in": "r²SCAN", "starting_structure": "a guess, made by putting other elements into another crystal's structure, and relaxing or resizing it with learned potentials"}, "values": {"bulk_modulus_GPa": 94.9, "shear_modulus_GPa": 37.4, "young_modulus_GPa": 99.2, "poisson_ratio": 0.33, "elastically_stable": true, "elastic_constants_GPa": {"C11": 141, "C12": 73.0, "C13": 67.6, "C22": 157, "C23": 66.2, "C33": 145, "C44": 38.6, "C55": 30.5, "C66": 42.2, "C14": 1.2, "C15": -5.2, "C16": 6.2, "C24": -3.2, "C25": 3.6, "C26": 1.6, "C34": -3.9, "C35": 3.4, "C36": 0.5, "C45": 1.2, "C46": 0.7, "C56": 1.0}, "density_g_per_cm3": 7.06, "hydrostatic_bulk_modulus_GPa": 94.7, "bulk_modulus_bounds_GPa": [94.7, 95.2], "shear_modulus_bounds_GPa": [36.8, 38.0], "universal_anisotropy_index": 0.17, "bulk_over_shear_modulus": 2.54, "young_moduli_along_x_y_z_GPa": [92.3, 110, 104], "linear_compressibilities_along_x_y_z_per_TPa": [3.72, 3.07, 3.77], "longitudinal_sound_speed_km_per_s": 4.53, "transverse_sound_speed_km_per_s": 2.3, "mean_sound_speed_km_per_s": 2.58, "debye_temperature_K": 303, "minimum_lattice_thermal_conductivity_W_per_m_K": 0.79}, "ground_state": {"method": "r²SCAN", "program": "dft", "energy_above_hull_meV_per_atom": 0, "magnetic_order": "none"}, "notes_on_the_results": {"notes": ["The remaining notes are on the crystal's structure and ground state.", "The crystal's relaxation moved far from the starting structure."]}, "run_times": {"this_property": ["r²SCAN relaxation in a fixed cell for the elastic constants, 13 runs (60 atoms, 3×3×3 k-mesh): from 2.0 min (3 steps) to 4.6 min (6 steps) on 16 vCPUs (Intel Xeon), summing to 45 min."]}}